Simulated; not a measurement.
{"what": "the Se 3d XPS line, atom by atom", "series": ["the Se 3d line in this stack, by the atom's bonds and depth, with typical atoms of the commonest and the most unlike bondings"], "stack": "h-BN on monolayer WSe₂", "model": "The clean cell has 216 atoms and is 13.2 × 11.4 Å in the plane. It repeats 6 Å of monolayer WSe₂ and 10 Å of h-BN, with no vacuum. The periodic stack alternates unstrained monolayer WSe₂ with three layers of h-BN, which are turned to fit its cell and compressed by about 0.4%. No bond crosses the van der Waals gaps. Its atoms and its period were relaxed in r²SCAN+rVV10, from one relative shift of the layers.", "method": "XPS binding energies by ΔSCF in VASP 6.6.1, with plane waves to 420 eV and PAW potentials, in the screened hybrid HSE06, the meta-GGA r²SCAN and the GGA PBEsol, each self-consistent. A binding energy is the total energy with one core electron taken from one atom, less the ground state's, with the atoms held. The valence electrons relax about the hole. The hole is spherical and has no spin, and the other core electrons are frozen, so there are no multiplets, spin–orbit splittings, satellites or widths. The structures were relaxed beforehand in our DFT code's HSE06 with D3(BJ). The runs have the one k-point (¼, ¼, ¼). The electron leaves the cell, and the hole's periodic images are removed by this study's own solution of Komsa and Pasquarello's model, with the layers' calculated optical permittivities. That leaves a lone hole at its nearest interface, with the thick layer on each side going on for ever, and with any layer of under 8.5 Å between them as it is. No layer has free carriers. That model has 0.5 Å of vacuum on each side of the monolayer, which best fitted the calculated potential about holes in such stacks. The PAW files are B_GW, N, Se_GW and W_sv_GW. VASP's warning from BRMIX comes once, as a charged cell's run starts from neutral atoms' densities, and is harmless there. Where mixing didn't settle, a run went on by direct minimisation, and any error from FEXCP is that first try's.", "known_errors": "Against measurements, this study's HSE06 values (r²SCAN's at metals) were off on average by 0.32 eV (28.4%) in 55 shifts of atoms at interfaces or defects (with the right sign in 50 of the 51 of 0.3 eV or more), 0.33 eV (12.1%) in 16 shifts between layers (with the right sign in 16 of the 16 of 0.3 eV or more) and 0.42 eV (42% of a typical shift of 1 eV) in 38 lines counted from another element's or from a metal's Fermi level. Our marks are 25% with nine right signs in ten for each of the first two groups, and 0.5 eV for the third. By those, the first misses. Without GeO₂'s values, whose miss led us to change Ge's PAW file, the first group was 0.29 eV (26.6%) off, and the first misses. 49 more measured values have no calculated one. A measured peak's assignment to a bonding is itself often inferred, and some were measured on another shell, as Ga's and Ge's 3d. As a test of the frozen core, HSE06's shifts between gas molecules were set against all-electron ΔSCF in PySCF: Se 3d was, in one shift, 0.06 eV (2%) too small. In r²SCAN, a cell of twice the area moved six shifts in three clean stacks by up to 0.04 eV (4% of a shift of 1 eV), and a 4 × 4 mesh of k-points by up to 0.01. A shift between two layers includes this model's interface dipole. Its error can only be judged from the band offsets, which have the functional's own error too.", "conventions": "A shift is positive where the binding energy is higher, and counts from a layer's mean line in the clean stack: Se 3d from that of the monolayer WSe₂. A mean line is that of the layer's regular inner atoms, with their mean initial state and the mean screening of up to three of them. A shift's initial-state part is that of the core's Kohn–Sham level in the ground state, and its final-state part is the rest, which comes from how the hole is screened. Each binding energy is calculated as a difference from the same line in a gas. A shift uses no measured value. The valence edge of monolayer WSe₂ is the lone sheet's, at the layer's middle in the clean stack, in each functional's own bands, and a crystal's includes spin–orbit coupling. Its distance from this cell's last filled level is our DFT code's, with r²SCAN's for PBEsol. A measurement from the Fermi level is higher by that level's height over the edge. An IAO charge is an atom's charge in our DFT code's intrinsic atomic orbitals, in HSE06, without the hole. Atoms keep their numbers in the clean stack. A depth counts from the plane that divides two layers, which an interface's own atoms can lie on either side of. Interface 1 is monolayer WSe₂ under h-BN. Interface 2 is monolayer WSe₂ over h-BN.", "mean_lines": [{"line": "Se 3d", "layer": "monolayer WSe₂", "inner_atoms": 32, "of_which_a_hole_counts_in_the_mean": 1, "shift_eV": "the zero", "Se 3d binding energy from the valence edge of monolayer WSe₂, less that of gaseous H₂Se from the vacuum, eV": {"HSE06": -8.4, "r²SCAN": -8.32, "PBEsol": -8.06}, "standard_deviation_of_their_initial_state_shifts_in_PBEsol_eV": 0.0, "slope_of_the_layer's_initial_state_shifts_along_z_in_PBEsol_eV_per_nm": 0.0, "part of the line that is screening by the other layers, in the continuum model, eV": 0.14}], "atoms_with_a_hole": [{"atom": "Se7", "place": "1.6 Å into the monolayer WSe₂ from interface 1", "bonds_angstrom": {"W17": 2.518, "W20": 2.519, "W6": 2.52}, "bond_angles_degrees": [82, 82, 82], "iao_charge": -0.15, "Se 3d shift, eV": {"HSE06": 0.0, "r²SCAN": 0.0, "PBEsol": 0.0}, "parts_of_PBEsol's_shift_eV": {"initial_state": 0.0, "final_state": 0.0}}], "PBEsol's initial-state shifts of all the Se atoms, with no hole": [{"layer": "monolayer WSe₂", "bonded_to": "three W", "atoms": 32, "mean_eV": 0.0, "range_eV": [0.0, 0.01]}], "median minutes for one hole on 32 CPUs, with each functional starting from the last one's orbitals": {"PBEsol": 2.0, "r²SCAN": 1.9, "HSE06": 9.0}, "run_times": ["single points of the ground state in VASP, in PBEsol, then r²SCAN, then HSE06 (216 atoms): 1,305 s on 32 vCPUs (AMD EPYC).", "single points with a core hole in VASP, in PBEsol, then r²SCAN, then HSE06 (216 atoms): 775 s on 32 vCPUs (AMD EPYC)."]}